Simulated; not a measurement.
{"formula": "Cs2Y2Bi2S", "space_group": "I4/mmm", "property": "Bader charges", "method": {"name": "r²SCAN+rVV10, with Bader's analysis of the density", "program": "our DFT code", "known_error": "In our tests on over 100 crystals, our DFT code's and VASP's mean charges of an element differed by 0.01 e in the median, and by about 0.3 e at most, in perchlorates, where our DFT code's match a calculation with all the electrons."}, "notes": ["A Bader charge is not an oxidation state: in a salt it's usually smaller, and in an alloy it also counts how the atoms share the space.", "Our own script averages the atoms' charges, and gives any maximum of the density on a bond between two like atoms of a non-metal or metalloid to those atoms.", "Electrons between the atoms, as in an electride, count as an atom's unless the density has a maximum there.", "The values leave out spin–orbit coupling."], "structure": {"cell": {"a": 5.274, "c": 19.45}, "sites": [["Cs", "4e", 0, 0, 0.1828], ["Y", "4c", 0, 0.5, 0], ["Bi", "4e", 0, 0, 0.3949], ["S", "2a", 0, 0, 0]], "relaxed_in": "r²SCAN+rVV10", "starting_structure": "a guess, made by putting other elements into another crystal's structure, and relaxing or resizing it with learned potentials"}, "values": {"mean_charges_e": {"Cs": 0.7, "Y": 1.74, "Bi": -1.67, "S": -1.53}, "mean_basin_volumes_Å3": {"Cs": 43.6, "Y": 17.5, "Bi": 58.9, "S": 28.7}}, "ground_state": {"method": "r²SCAN+rVV10", "program": "our DFT code", "energy_above_hull_meV_per_atom": 0, "magnetic_order": "none"}, "notes_on_the_results": {"notes": ["The remaining notes are on the crystal's structure and ground state.", "Spin–orbit coupling takes the ground state's density of states at the Fermi level from 0.28 to 0.11 per eV per atom."]}, "run_times": {"this_property": ["Our DFT code, r²SCAN+rVV10 single point with Bader charges (7 atoms, 392 k-points): 35 s on 4 vCPUs (Intel Xeon)."]}}